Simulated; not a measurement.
{"formula": "Fr2AgCmBr6", "space_group": "Fm-3m", "property": "magnetic ordering temperature, exchange couplings and magnons", "method": {"name": "r²SCAN+rVV10 fit to collinear orders' energies, with a classical Monte Carlo", "program": "The DFT code and UppASD 6.0.2", "known_error": "Our tests had too few crystals with such spins to give its error."}, "notes": ["These values belong to the calculated collinear order, which may well not be the real one, and another order would have others.", "The couplings are from the energies of collinear orders, with the relaxed crystal held. 8 runs were made, in cells of up to 40 atoms. The k-meshes have 9 to 18 points.", "The Curie–Weiss temperature is much rougher than an ordering temperature, and can have the wrong sign where couplings compete.", "With the same couplings, quantum spins S would have mean-field and Curie–Weiss temperatures (S + 1)/S times as large as these classical ones.", "The remaining notes are on the crystal's structure and ground state.", "Nearly all the compounds of Cm and Fr from which the hull is built are copies of like elements' compounds, so a missing competing phase is likelier than usual.", "The gap of a halide in r²SCAN+rVV10 is typically 25 to 35% too narrow, by our tests.", "With spin–orbit coupling a gap in r²SCAN+rVV10 is usually too narrow, so it needn't be nearer the real one than the gap without.", "r²SCAN+rVV10 can choose the wrong magnetic order, or give one to a crystal that really has none."], "caution": "Some of these results are doubtful; see the notes after them.", "structure": {"cell": {"a": 11.294}, "sites": [["Fr", "8c", 0.25, 0.25, 0.25], ["Ag", "4a", 0, 0, 0], ["Cm", "4b", 0.5, 0.5, 0.5], ["Br", "24e", 0.2494, 0, 0]], "relaxed_in": "r²SCAN+rVV10", "starting_structure": "a guess, made by putting other elements into another crystal's structure, with its cell estimated from like compounds, by learned potentials and a fit to DFT's volumes"}, "values": {"neel_temperature_K": null}, "ground_state": {"method": "r²SCAN+rVV10", "program": "dft", "energy_above_hull_meV_per_atom": 0, "magnetic_order": "antiferromagnetic", "kind_of_order_is_decided_in_this_method": false}, "notes_on_the_results": {"notes": ["The fit is too poor for any of the figures below to be given as a value. Such a misfit comes from couplings of more than two spins, from orbitals that are filled differently in different orders, or from longer couplings than could be fitted.", "They are fitted to E = −Σ J e·e over pairs of unit vectors, so a positive J favours parallel spins. There is 1 coupling, out to 8.0 Å, which takes in those of longer bonds. The fit misses the energies by 0.03 meV per spin, where those energies span 0.43 meV per spin. The spins are Cm 7.0 μB, by the orders' net moments. Spin–orbit coupling is left out, and the functional describes the f moments of Cm badly, so what follows may be far from the truth.", "The chief couplings in meV, each with the first atom's number of such neighbours and how their spins lie: Cm–Cm −0.05 (12 at 7.99 Å, 67% opposed).", "All of one atom's couplings add up to: Cm +0.20 meV. In such a sum each counts as positive where it favours this order. In the model, parallel spins lie 0.41 meV per spin above this order, with the structure held.", "In the model this order is stable against every small turn, so no spiral, canting or other order lies lower.", "In a classical Monte Carlo (UppASD) it orders at 0.27 K, against 0.79 K in mean field. In two directions or three the order has next to no stiffness against a slow twist, since its couplings are weak there, or cancel. The Monte Carlo's figure then rests on what little holds the order together, and on the shape of the sample that was simulated, so it isn't given as a value. Whether and where the real crystal orders would also depend on quantum fluctuations and on the anisotropy, which is left out. The Curie–Weiss temperature is −2.4 K for these classical spins.", "Magnons, by UppASD's linear spin-wave theory without anisotropy: their band is 0.12 meV wide, and long waves travel at 0.10 km/s in the fastest direction. The long waves' speed in the slowest direction couldn't be settled.", "The remaining notes are on the crystal's structure and ground state.", "The magnetic order is undecided, since the lowest states are too close to rank with confidence. The spins lie 8.0 Å or more apart and hardly couple, so they would be paramagnetic at all but the lowest temperatures."]}, "run_times": {"this_property": ["r²SCAN+rVV10 single point, 4 runs (20 atoms, spin-polarised): from 64 s (18 k-points) to 4.6 min (16 k-points) on 4 vCPUs (Intel Xeon), summing to 11 min.", "r²SCAN+rVV10 single point, 4 runs (40 atoms, 9 k-points, spin-polarised): 1.7 to 3.5 min each on 16 vCPUs (Intel Xeon), summing to 11 min.", "UppASD, classical Heisenberg Monte Carlo temperature scan with the model's ground state and spin waves (2 spins and 12 couplings per cell, supercells of some thousands of spins): 23 s on 16 vCPUs (AMD EPYC).", "Together these used 3.8 vCPU-hours."]}}